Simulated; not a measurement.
{"material": "P3₁21 IrGe₄(0001) on Fd-3m ZnRh₂O₄(111)", "family": "metals on semiconductors and insulators", "design": {"substrate": "ZnRh2O4", "film": "IrGe4", "fit": 1}, "method": "One abrupt interface between two stoichiometric slabs in vacuum, at 0 K, with the film strained to the substrate. Indices are on the axes of each space group's standard setting. Each crystal was relaxed beforehand in r²SCAN+rVV10 in VASP. The learned potential PET-MAD ranked its faces and endings, and with D3 chose the arrangement, and but for magnetic metals and some other magnets set the film's thinning and inner displacements and each slab's far face, which DFT holds as they are. r²SCAN+rVV10 in our DFT code (PAW, 480 eV, dipole correction) relaxed up to 6 Å on each side of the interface, and the same atoms of each slab alone, for up to three pairs of endings. The values are those of the pair with the highest work of separation less the cost of its two cuts, which is the potential's less what the bare slabs gain in DFT. That pair's bare film is then compared, by its shape, with a table, made once beforehand, of the substrates that this library's calculations relaxed for the same cut of its face. Here the most like of them lies clearly above the lowest in a cell that tiles this one, of those with no more paired anions. So the film is also started from that lowest slab, strained to fit, and relaxed and run in the same way as the search's. It ends 0.21 J/m² lower, so the work of separation, the film's bare levels and the dipole are that film's. Band edges are those of the unstrained bulk crystals in HSE06, plus any spin–orbit shift, lined up by the atoms' potentials in each slab's middle, and followed to the interface along any field there. The spin–orbit shifts of ZnRh₂O₄ are from r²SCAN in VASP.", "check_against_measurements": {"summary": "The barriers were compared with published measurements on 249 pairs, whatever face was measured and with a pair's two barriers related by its measured gap, and were 0.45 eV off for electrons and 0.53 for holes (root mean square), with the largest misses on wide gaps. Their differences between two substrates under one metal beat predicting none, though for electrons only narrowly without the gaps of over 5 eV, but those between two metals on one substrate didn't: they were 0.44 eV off against 0.38, though 70% of those measured at 0.2 eV or more had the right sign. The works were compared with those of 62 pairs, mostly from liquid drops on ceramics or glass and then raised by 28% (the median by which the solid metals' calculated surface energies exceed their liquids' measured surface tensions), and were 0.76 J/m² too high on average, most of all on nitrides, SiC and diamond, and their differences were worse than predicting none (1.04 against 0.54 J/m²). The dipole is unchecked. Where two metals' barriers were calculated to differ by 0.65 eV or more, the measured difference was typically a third of that, so a ranking of metals is the calculation's, and may not hold in real contacts. The 25 electron barriers that were calculated at 0.6 eV or less, with 1.5 eV or more for holes, were 0.5 eV too low on average. About a fifth of the library was added after this comparison: most of its magnets, ordered alloys and semimetals, every crystal of over 24 atoms, and those with Pr, Nd or a noble gas. Eleven electron barriers with those metals, seven of them Cr's, were then 0.77 eV off, or 0.43 without Cr on BN, which was 2.2 eV too low. Three more were stopped unfinished.", "properties": {"electron barrier": {"bar": "missed, with an error in a change of substrate of 0.63 eV, against a bar of 0.40 and 1.31 for predicting no change", "least_change_taken_as_resolved": "0.65 eV"}, "hole barrier": {"bar": "missed, with an error in a change of substrate of 0.80 eV, against a bar of 0.40 and 1.71 for predicting no change", "least_change_taken_as_resolved": "0.8 eV"}}, "failed": {"a barrier's change between two metals on one substrate": "an error of 0.44 eV, against a bar of 0.40 and 0.38 for predicting no change", "work of separation": "an error in a change of 1.04 J/m², against a bar of 0.45 and 0.54 for predicting no change"}}, "known_limit": "Against measurements of liquid metals on crystals with a gap, this method's works of separation did worse than predicting no change. They are those of ideal, clean faces, and can be many times the measured ones, above all on diamond, SiC and nitrides. Our DFT code often warns that a k-mesh, which is shifted off Γ, lacks the crystal's symmetry. For 107 bulk crystals with that warning, the HSE06 gaps were within 0.1 eV of VASP's. Its effect on the slabs is untested.", "warnings": ["Nothing tests how far the two crystals would react in time, or whether this interface could be grown. Other faces, endings or oxygen contents can give very different values."], "caution": "Some of these results are doubtful; see the notes after them.", "substrate": {"formula": "ZnRh2O4", "space_group": "Fd-3m", "lattice_lengths_A": [8.506, 8.506, 8.506], "face": "(111)", "cells_in_the_ending": 2, "outer_planes_before_relaxing": "Rh, Zn₂ at 0.6 Å, O₈ at 1.3 Å, Rh₆ at 2.5 Å", "on_the_relaxed_bare_face": "each element's outermost atom lies at a depth of 0.0 Å for Rh, 1.2 Å for Zn and 1.3 Å for O", "hse06_gap_eV": 2.92, "r2scan_rvv10_gap_without_spin_orbit_coupling_eV": 1.38, "spin_orbit_coupling_included": true, "bare_ionisation_energy_eV": 5.46, "bare_electron_affinity_eV": 2.54}, "film": {"formula": "IrGe4", "space_group": "P3_121", "lattice_lengths_A": [6.206, 6.206, 7.779], "face": "(0001)", "cells_in_the_ending": 1, "outer_planes_before_relaxing": "Ge, Ir at 0.4 Å, Ge at 0.8 Å, Ge₂ at 1.7 Å", "on_the_relaxed_bare_face": "each element's outermost atom lies at a depth of 0.0 Å for Ge and 0.5 Å for Ir", "note": "The lattice lengths are the unstrained crystal's, and the bare levels the strained film's.", "bare_work_function_eV": 4.42}, "fit": "2 cells of IrGe₄(0001) on 2 of ZnRh₂O₄(111), with [11-20] along [1-10], in 62.7 Å² and 190 atoms; the film is strained by −3.1% and −3.1% in the plane and +2.3% along its normal", "values": {"electron_barrier_eV": 1.42, "hole_barrier_eV": 1.51, "work_of_separation_J_per_m2": 2.64, "shortest_distance_across_A": 1.91, "interface_dipole_eV": 0.46}, "standard_errors": {"electron_barrier_eV": 0.13, "hole_barrier_eV": 0.13, "work_of_separation_J_per_m2": 0.02, "shortest_distance_across_A": 0.01, "interface_dipole_eV": 0.23}, "definitions": {"electron_barrier_eV": "The substrate's conduction edge less the Fermi level.", "hole_barrier_eV": "The Fermi level less the substrate's valence edge.", "work_of_separation_J_per_m2": "The energy to part the interface into two relaxed slabs, with the film still strained.", "shortest_distance_across_A": "The shortest distance between an atom of the substrate and one of the film.", "interface_dipole_eV": "How far joining raises the film's levels against the substrate's, from where a common vacuum level puts them.", "standard_errors": "Rough allowances for tied endings or joined cells, a field in a slab, charge in r²SCAN's bands or a semimetal's gap on the k-mesh. They aren't statistical, and leave out the method's own error."}, "search": ["the learned potential PET-MAD, with D3's dispersion, relaxed 48 placings of 3 pairs of endings, and has a work of separation of 2.71 J/m² for this one, against its own bare slabs", "ZnRh₂O₄(111) is made neutral by a partly filled outer plane, and ends, before relaxing and in 2 cells of its face, in Rh, Zn₂ at 0.6 Å, O₈ at 1.3 Å, Rh₆ at 2.5 Å", "IrGe₄ ends, before relaxing and in one cell of its face, in Ge, Ir at 0.4 Å, Ge at 0.8 Å, Ge₂ at 1.7 Å", "IrGe₄ is chiral, and the search may have laid it in either hand"], "other_endings": ["with IrGe₄ ending in Ge, Ge at 0.9 Å, Ir at 1.3 Å, Ge at 1.7 Å (the cut goes through a plane of Ge₂, and leaves it partly filled, with Ge), the search's own cells rank 0.08 J/m² behind in the same DFT, and that pair was taken no further", "with IrGe₄ ending in Ge₂, Ge at 0.9 Å, Ir at 1.3 Å, Ge at 1.7 Å, the search's own cells rank 0.28 J/m² behind in the same DFT, and that pair was taken no further", "another pair of endings ties with the first, in this ranking or in the potential's alone, so its values could have come first"], "bonding": "shortest distance across 1.91 Å (Ge–O, the film's atom first); contacts within 1.17 times their covalent radii and 0.7 Å of both atoms' shortest: Ge–O 6.4 per nm² at 1.91–2.03 Å, Ge–Rh 6.4 per nm² at 2.31–2.44 Å, Ir–O 1.6 per nm² at 2.39 Å, Ge–Zn 3.2 per nm² at 2.41–2.49 Å, Ir–Rh 1.6 per nm² at 3.00 Å", "structure": {"cell_A": [[-3.007, 5.209, 0.0], [-9.021, -5.209, 0.0], [0.0, 0.0, 51.2]], "symbols": "Rh Zn Zn O O O O O O O O Rh Rh Rh Rh Rh Rh O O O O O O O O Zn Zn Rh Rh Zn Zn O O O O O O O O Rh Rh Rh Rh Rh Rh O O O O O O O O Zn Zn Rh Rh Zn Zn O O O O O O O O Rh Rh Rh Rh Rh Rh O O O O O O O O Zn Zn Rh Rh Zn Zn O O O O O O O O Rh Rh Rh Rh Rh Rh O O O O O O O O Zn Zn Rh Rh Zn Zn O O O O O O O O Rh Rh Rh Rh Rh Rh O O O O O O O O Zn Zn Rh Ge Ge Ge Ir Ge Ge Ge Ge Ir Ge Ge Ge Ge Ir Ge Ge Ge Ge Ir Ge Ge Ge Ge Ir Ge Ge Ge Ge Ir Ge Ge Ge Ge Ir Ge Ge Ge Ge Ir Ge Ge Ge Ge Ir Ge Ge Ge Ge Ir Ge", "substrate_atoms": 140, "positions_from_the_learned_potential_A": [[-3.06, 5.18, 6.76], [-6.09, 3.43, 7.97], [-8.98, -1.71, 7.9], [-10.67, -0.81, 8.02], [-4.39, 4.41, 8.05], [-9.04, -3.63, 8.02], [-4.62, -0.79, 8.14], [-7.41, -0.81, 8.14], [-6.0, 1.6, 8.15], [-9.02, 1.73, 8.23], [-3.0, 1.74, 8.23], [-7.51, 0.86, 9.22], [-10.52, 0.87, 9.22], [-6.01, -1.73, 9.22], [-1.51, 0.87, 9.24], [-4.52, 0.86, 9.23], [-3.01, 3.46, 9.24], [-3.01, 5.21, 10.34], [-6.01, -0.0, 10.35], [-7.41, -2.7, 10.41], [-7.63, 2.54, 10.42], [-9.05, 0.14, 10.41], [-4.38, 2.55, 10.43], [-1.63, 2.53, 10.41], [-2.98, 0.14, 10.43], [-6.02, 3.47, 11.09], [-9.01, -1.73, 11.09], [-9.02, 1.74, 11.68], [-3.01, 1.73, 11.69], [-0.0, -0.0, 12.3], [-6.01, 0.0, 12.3], [-7.63, 0.94, 12.97], [-10.41, 0.94, 12.97], [-6.01, -1.87, 12.97], [-1.62, 0.94, 12.97], [-4.39, 0.94, 12.97], [-3.01, 3.34, 12.97], [-6.01, 3.47, 13.06], [-9.02, -1.74, 13.06], [-4.51, 2.6, 14.15], [-7.52, 2.6, 14.15], [-3.01, 0.0, 14.15], [-7.52, -2.6, 14.15], [-1.5, 2.6, 14.15], [-9.02, 0.0, 14.15], [-9.02, 1.74, 15.23], [-3.01, 1.74, 15.23], [-4.39, -0.94, 15.33], [-4.63, 4.27, 15.33], [-6.01, 1.87, 15.33], [-10.41, -0.94, 15.33], [-7.63, -0.94, 15.33], [-9.02, -3.34, 15.33], [-0.0, -0.0, 15.99], [-6.01, 0.0, 15.99], [-6.01, 3.47, 16.6], [-9.02, -1.74, 16.6], [-9.02, 1.74, 17.22], [-3.01, 1.74, 17.22], [-4.63, 2.67, 17.88], [-7.4, 2.67, 17.88], [-3.01, -0.13, 17.88], [-7.63, -2.54, 17.88], [-10.41, -2.54, 17.88], [-9.02, -0.13, 17.88], [-0.0, -0.0, 17.97], [-6.01, 0.0, 17.97], [-10.53, -0.87, 19.06], [-4.51, 4.34, 19.06], [-9.02, -3.47, 19.06], [-4.51, -0.87, 19.06], [-7.52, -0.87, 19.06], [-6.01, 1.74, 19.06], [-6.01, 3.47, 20.14], [-9.02, -1.74, 20.14], [-1.39, 0.8, 20.24], [-10.64, 0.8, 20.24], [-3.01, 3.61, 20.24], [-7.4, 0.8, 20.24], [-4.63, 0.8, 20.24], [-6.01, -1.6, 20.24], [-9.02, 1.74, 20.9], [-3.01, 1.74, 20.9], [-0.0, -0.0, 21.51], [-6.01, 0.0, 21.51], [-6.01, 3.47, 22.13], [-9.02, -1.74, 22.13], [-10.64, -0.8, 22.79], [-4.39, 4.41, 22.79], [-9.02, -3.61, 22.79], [-4.63, -0.8, 22.79], [-7.4, -0.8, 22.79], [-6.01, 1.6, 22.79], [-9.02, 1.74, 22.88], [-3.01, 1.74, 22.88], [-7.52, 0.87, 23.97], [-10.53, 0.87, 23.97], [-6.01, -1.74, 23.97], [-1.5, 0.87, 23.97], [-4.51, 0.87, 23.97], [-3.01, 3.47, 23.97], [-0.0, -0.0, 25.05], [-6.01, 0.0, 25.05], [-7.4, -2.67, 25.15], [-4.63, -2.67, 25.15], [-9.02, 0.13, 25.15], [-4.39, 2.54, 25.15], [-1.62, 2.54, 25.15], [-3.01, 0.13, 25.15], [-3.01, -1.73, 25.81], [-9.03, -1.73, 25.79], [-9.01, 1.73, 26.42], [-3.02, 1.73, 26.43], [-0.04, 0.02, 27.03], [-6.03, 0.01, 27.03], [-7.64, 0.94, 27.71], [-10.41, 0.93, 27.66], [-6.0, -1.87, 27.69], [-1.65, 0.94, 27.73], [-4.41, 0.95, 27.71], [-3.06, 3.34, 27.69], [-3.05, -1.71, 27.8], [-9.07, -1.72, 27.76], [-4.55, 2.61, 28.87], [-4.53, -2.6, 28.91], [-3.06, 0.01, 28.93], [-7.53, -2.6, 28.8], [-1.56, 2.64, 28.87], [-9.06, 0.01, 28.87], [-6.06, -3.45, 29.96], [-3.07, 1.79, 30.01], [-4.34, -0.99, 30.1], [-1.75, -0.98, 30.09], [-6.03, 1.89, 30.1], [-10.54, -0.84, 29.91], [-7.66, -0.97, 30.01], [-9.06, -3.31, 29.98], [-0.14, 0.04, 30.51], [-5.94, -0.02, 30.6], [-10.25, -0.92, 32.05], [-2.67, 0.61, 44.39], [-3.98, 3.5, 44.44], [-10.72, -0.79, 43.55], [-0.73, 0.49, 42.82], [-7.72, -3.33, 42.55], [-8.88, 0.14, 41.65], [-10.42, -2.59, 41.7], [-3.3, 4.64, 40.7], [-3.51, 2.2, 40.26], [-8.73, -1.92, 39.91], [-2.05, 0.56, 38.96], [-10.89, 0.56, 38.97], [-2.7, 3.06, 38.06], [-9.51, -1.07, 37.63], [-9.37, -3.51, 37.28], [-2.88, 1.03, 36.26], [-4.43, 3.77, 36.29], [-10.81, -0.79, 35.57], [-0.71, 0.66, 35.07], [-7.63, -3.3, 34.54], [-8.65, 0.03, 33.52], [-10.51, -2.52, 33.86], [-3.49, 4.71, 32.94], [-3.45, 2.34, 32.38], [-8.42, -2.16, 31.37], [-8.69, 0.61, 44.39], [-6.99, -1.71, 44.44], [-4.71, -0.79, 43.55], [-6.75, 0.49, 42.82], [-4.71, 1.87, 42.55], [-2.86, 0.14, 41.65], [-7.42, 2.62, 41.7], [-6.3, -0.57, 40.7], [-6.51, -3.0, 40.26], [-5.72, 3.29, 39.91], [-8.06, 0.56, 38.96], [-4.88, 0.56, 38.97], [-5.7, -2.14, 38.06], [-3.49, -1.07, 37.63], [-6.35, 1.67, 37.21], [-8.84, 0.98, 36.23], [-7.4, -1.49, 36.3], [-4.53, -0.83, 35.22], [-6.66, 0.51, 34.99], [-4.67, 2.0, 34.47], [-2.9, 0.15, 33.29], [-7.34, 2.5, 33.41], [-6.21, -0.8, 32.85], [-6.56, -3.22, 32.39], [-5.68, 3.17, 31.5]], "relaxed_positions_A": [[-3.06, 5.18, 6.76], [-6.09, 3.43, 7.97], [-8.98, -1.71, 7.9], [-10.67, -0.81, 8.02], [-4.39, 4.41, 8.05], [-9.04, -3.63, 8.02], [-4.62, -0.79, 8.14], [-7.41, -0.81, 8.14], [-6.0, 1.6, 8.15], [-9.02, 1.73, 8.23], [-3.0, 1.74, 8.23], [-7.51, 0.86, 9.22], [-10.52, 0.87, 9.22], [-6.01, -1.73, 9.22], [-1.51, 0.87, 9.24], [-4.52, 0.86, 9.23], [-3.01, 3.46, 9.24], [-3.01, 5.21, 10.34], [-6.01, -0.0, 10.35], [-7.41, -2.7, 10.41], [-7.63, 2.54, 10.42], [-9.05, 0.14, 10.41], [-4.38, 2.55, 10.43], [-1.63, 2.53, 10.41], [-2.98, 0.14, 10.43], [-6.02, 3.47, 11.09], [-9.01, -1.73, 11.09], [-9.02, 1.74, 11.68], [-3.01, 1.73, 11.69], [0.0, 0.0, 12.3], [-6.01, 0.0, 12.3], [-7.63, 0.94, 12.97], [-10.41, 0.94, 12.97], [-6.01, -1.87, 12.97], [-1.62, 0.94, 12.97], [-4.39, 0.94, 12.97], [-3.01, 3.34, 12.97], [-6.01, 3.47, 13.06], [-9.02, -1.74, 13.06], [-4.51, 2.6, 14.15], [-7.52, 2.6, 14.15], [-3.01, 0.0, 14.15], [-7.52, -2.6, 14.15], [-1.5, 2.6, 14.15], [-9.02, 0.0, 14.15], [-9.02, 1.74, 15.23], [-3.01, 1.74, 15.23], [-4.39, -0.94, 15.33], [-4.63, 4.27, 15.33], [-6.01, 1.87, 15.33], [-10.41, -0.94, 15.33], [-7.63, -0.94, 15.33], [-9.02, -3.34, 15.33], [0.0, 0.0, 15.99], [-6.01, 0.0, 15.99], [-6.01, 3.47, 16.6], [-9.02, -1.74, 16.6], [-9.02, 1.74, 17.22], [-3.01, 1.74, 17.22], [-4.63, 2.67, 17.88], [-7.4, 2.67, 17.88], [-3.01, -0.13, 17.88], [-7.63, -2.54, 17.88], [-10.41, -2.54, 17.88], [-9.02, -0.13, 17.88], [0.0, 0.0, 17.97], [-6.01, 0.0, 17.97], [-10.53, -0.87, 19.06], [-4.51, 4.34, 19.06], [-9.02, -3.47, 19.06], [-4.51, -0.87, 19.06], [-7.52, -0.87, 19.06], [-6.01, 1.74, 19.06], [-6.01, 3.47, 20.14], [-9.02, -1.74, 20.14], [-1.39, 0.8, 20.24], [-10.64, 0.8, 20.24], [-3.01, 3.61, 20.24], [-7.4, 0.8, 20.24], [-4.63, 0.8, 20.24], [-6.01, -1.6, 20.24], [-9.02, 1.74, 20.9], [-3.01, 1.74, 20.9], [0.0, 0.0, 21.51], [-6.01, 0.0, 21.51], [-6.01, 3.47, 22.13], [-9.02, -1.74, 22.13], [-10.64, -0.8, 22.79], [-4.39, 4.41, 22.79], [-9.02, -3.61, 22.79], [-4.63, -0.8, 22.79], [-7.4, -0.8, 22.79], [-6.01, 1.6, 22.79], [-9.02, 1.74, 22.88], [-3.01, 1.74, 22.88], [-7.52, 0.87, 23.97], [-10.53, 0.87, 23.97], [-6.01, -1.74, 23.97], [-1.5, 0.87, 23.97], [-4.51, 0.87, 23.97], [-3.01, 3.47, 23.97], [0.0, 0.0, 25.05], [-6.01, 0.0, 25.05], [-7.4, -2.67, 25.15], [-4.63, -2.67, 25.15], [-9.02, 0.13, 25.15], [-4.39, 2.54, 25.15], [-1.62, 2.54, 25.15], [-3.01, 0.13, 25.15], [-3.01, -1.73, 25.81], [-9.03, -1.73, 25.79], [-9.01, 1.73, 26.41], [-3.02, 1.74, 26.43], [-0.05, 0.02, 27.03], [-6.03, 0.01, 27.03], [-7.64, 0.92, 27.72], [-10.42, 0.93, 27.65], [-6.02, -1.87, 27.68], [-1.65, 0.94, 27.74], [-4.41, 0.96, 27.69], [-3.08, 3.35, 27.69], [-3.06, -1.7, 27.8], [-9.09, -1.72, 27.76], [-4.57, 2.63, 28.87], [-4.56, -2.57, 28.91], [-3.09, 0.02, 28.93], [-7.55, -2.6, 28.8], [-1.58, 2.65, 28.88], [-9.08, 0.01, 28.88], [-6.07, -3.44, 29.94], [-3.09, 1.8, 30.01], [-4.45, -0.92, 30.0], [-1.79, -0.98, 30.1], [-6.06, 1.93, 30.11], [-10.58, -0.83, 29.88], [-7.7, -0.99, 30.02], [-9.08, -3.3, 29.97], [-0.17, 0.05, 30.51], [-6.03, 0.02, 30.54], [-10.22, -0.9, 32.03], [-2.68, 0.59, 44.36], [-3.98, 3.47, 44.42], [-10.72, -0.82, 43.52], [-0.74, 0.47, 42.79], [-7.72, -3.36, 42.52], [-8.88, 0.11, 41.62], [-10.43, -2.62, 41.67], [-3.3, 4.61, 40.67], [-3.51, 2.18, 40.24], [-8.73, -1.95, 39.88], [-2.05, 0.54, 38.93], [-10.9, 0.54, 38.94], [-2.7, 3.04, 38.03], [-9.51, -1.09, 37.61], [-9.32, -3.52, 37.25], [-2.84, 0.99, 36.26], [-4.42, 3.75, 36.27], [-10.8, -0.85, 35.52], [-0.68, 0.63, 35.05], [-7.6, -3.32, 34.5], [-8.46, 0.03, 33.29], [-10.45, -2.56, 33.8], [-3.44, 4.65, 32.91], [-3.4, 2.26, 32.34], [-8.42, -2.21, 31.4], [-8.69, 0.59, 44.36], [-6.99, -1.74, 44.42], [-4.71, -0.82, 43.52], [-6.75, 0.47, 42.79], [-4.71, 1.85, 42.52], [-2.87, 0.11, 41.62], [-7.42, 2.59, 41.67], [-6.31, -0.6, 40.67], [-6.52, -3.03, 40.24], [-5.73, 3.26, 39.88], [-8.07, 0.54, 38.93], [-4.88, 0.54, 38.94], [-5.71, -2.17, 38.03], [-3.5, -1.09, 37.61], [-6.33, 1.66, 37.2], [-8.83, 0.92, 36.17], [-7.4, -1.5, 36.26], [-4.52, -0.83, 35.23], [-6.63, 0.52, 34.99], [-4.65, 1.99, 34.45], [-2.83, 0.11, 33.35], [-7.31, 2.49, 33.45], [-6.12, -0.79, 32.81], [-6.49, -3.22, 32.36], [-5.6, 3.11, 31.59]], "largest_force_eV_per_A": 0.042}, "notes_on_the_results": {"warnings": ["The slab of ZnRh₂O₄ carries a field, by which its levels are put 0.19 eV lower at the interface than in its middle. The values are less sure for that.", "Alone, the slab of ZnRh₂O₄ has states deep in its gap, as a face that isn't fully reconstructed does. Its bare levels, the dipole and the work may therefore be far from a real surface's, and so may the line-up where the crystals hardly bond.", "The joined cell has rearranged, moving an atom of Rh in ZnRh₂O₄ by 1.6 Å, and another search could end elsewhere.", "The crystals have begun to react or mix, and the values include that. These atoms have lost at least half of their shortest bonds to their own crystal, and are bonded to the other: 1 Rh of ZnRh₂O₄ (from O to Ge).", "Alone, the slab of IrGe₄ has rearranged, moving an atom of Ge by 1.8 Å. Its bare levels are that slab's, and the work is measured against it.", "The joined cell is the search's own, and wasn't started again from the lower bare film, so it may not be the lowest. A lower one would have a higher work, and could have another line-up and dipole.", "The comparison with measurements had each search's own bare slabs and joined cell, so it doesn't test a work that is found this way."]}, "run_times": ["structure search with the learned potential PET-MAD and D3 (190 atoms): 702 s on 16 vCPUs (AMD EPYC).", "r²SCAN+rVV10 potentials and edges of a bulk crystal in our DFT code (14 atoms): 10 s on 16 vCPUs (AMD EPYC).", "HSE06 band edges of a bulk crystal in our DFT code (14 atoms): 31 s on 16 vCPUs (Intel Xeon).", "r²SCAN+rVV10 relaxation of a slab in our DFT code, 7 runs (50 to 190 atoms): 137 to 1,407 s each on 16 vCPUs (AMD EPYC, Intel Xeon).", "r²SCAN+rVV10 single point of a slab in our DFT code, 3 runs (190 atoms): 321 to 405 s each on 60 vCPUs (AMD EPYC, Intel Xeon).", "r²SCAN+rVV10 single point of a slab in our DFT code, 4 runs (50 to 140 atoms): 82 to 428 s each on 16 vCPUs (Intel Xeon).", "r²SCAN+rVV10 relaxation of the film that starts from the table's slab in our DFT code (50 atoms): 134 s on 16 vCPUs (Intel Xeon).", "r²SCAN+rVV10 single point of the film that starts from the table's slab in our DFT code (50 atoms): 146 s on 16 vCPUs (Intel Xeon).", "HSE06 band edges of ZnRh₂O₄, at listed points and over the zone, in our DFT code (14 atoms): 24 s on 16 vCPUs (Intel Xeon)."]}